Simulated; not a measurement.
{"formula": "CuMnCr4Se8", "space_group": "F-43m", "property": "plasma frequency and Fermi velocity", "method": {"name": "r²SCAN", "program": "The DFT code and BoltzTraP2 26.3.1", "known_error": "In our tests on 28 metals, its plasma frequencies missed the measured ones by 13% in the median and were mostly too high, most of all in the magnets Fe and FeSn, at 1.7 and 2.6 times the measured."}, "notes": ["BoltzTraP2 interpolated the bands from 35 irreducible k-points. The sums over the Fermi surface are at 300 K, without spin–orbit coupling. The plasma frequency is Drude's, unscreened. All electrons are taken to have one mean free path λ, which isn't calculated. Correlations that make electrons heavier are left out.", "These are the figures of the magnetic order that is given, and can change much with that order.", "The remaining notes are on the crystal's structure and ground state.", "Without a U, r²SCAN can turn an insulating sulfide or selenide with moments into a metal, as r²SCAN did GaV₄S₈ in our tests, though most such metals had no gap in HSE06 either.", "r²SCAN can give a metal moments that are too large, or that the real one lacks, and can choose the wrong order."], "caution": "The crystal's structure or ground state is in some doubt; see the notes after the results.", "structure": {"cell": {"a": 10.514}, "sites": [["Cu", "4a", 0, 0, 0], ["Mn", "4c", 0.25, 0.25, 0.25], ["Cr", "16e", 0.6271, 0.6271, 0.6271], ["Se", "16e", 0.3851, 0.3851, 0.3851], ["Se", "16e", 0.8675, 0.8675, 0.8675]], "relaxed_in": "r²SCAN", "starting_structure": "a guess, made by putting other elements into another crystal's structure, and relaxing or resizing it with learned potentials"}, "values": {"plasma_frequency_eV": 1.68, "rms_fermi_velocity_1e5_m_per_s": 2.88, "resistivity_times_mean_free_path_1e-16_ohm_m2": 52.7, "spin_polarisation_of_current_percent": 100}, "ground_state": {"method": "r²SCAN", "program": "dft", "energy_above_hull_meV_per_atom": 1, "magnetic_order": "ferromagnetic"}, "notes_on_the_results": {"notes": ["The mean plasma frequency is 1.68 eV for the majority spin and 0.01 eV for the minority spin, which add in squares. In these sums the two spins have 0.27 and 0.00 states per eV and atom. With one relaxation time, the current's spin polarisation is 100%, in favour of the majority spin.", "The remaining notes are on the crystal's structure and ground state.", "The Mn ions lie on a symmetry axis and, by a rough count from the net moment, may have their d level partly filled, and no run started from a Jahn–Teller distortion that alternates from ion to ion. So r²SCAN could have missed a gap that needs such a distortion, or an order of the orbitals or charges.", "The ground state's Fermi level lies about 0.5 eV below a gap of about 0.5 eV, with 1 hole between them for every 14 atoms."]}, "run_times": {"this_property": ["r²SCAN single point with band energies, 3 runs (14 atoms, 7×7×7 k-mesh, spin-polarised): from 25 s (bands at 20 k-points) to 90 s (bands at 320 k-points) on 16 vCPUs (AMD EPYC), summing to 2.4 min.", "BoltzTraP2, band interpolation and Boltzmann transport, 2 runs (14 atoms, 7 bands): 4 s (20 irreducible k-points) and 4 s (35 irreducible k-points) on 4 vCPUs (Intel Xeon).", "Together these used 39 vCPU-minutes."]}}